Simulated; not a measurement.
{"material": "P6₃/mmc InGaO₃(11-20) on I4/mmm Ba₃In₂O₆(001)", "family": "junctions of semiconductors and insulators", "design": {"substrate": "Ba3In2O6", "film": "InGaO3", "fit": 1}, "method": "One abrupt interface between two stoichiometric slabs in vacuum, at 0 K, with the film strained to the substrate. Indices are on the axes of each space group's standard setting. Each crystal was relaxed beforehand in r²SCAN+rVV10 in VASP. The learned potential PET-MAD ranked its faces and endings, and with D3 chose the arrangement, and but for magnetic metals and some other magnets set the film's thinning and inner displacements and each slab's far face, which DFT holds as they are. r²SCAN+rVV10 in our DFT code (PAW, 480 eV, dipole correction) relaxed up to 6 Å on each side of the interface, and the same atoms of each slab alone, for up to three pairs of endings. The values are those of the pair with the highest work of separation less the cost of its two cuts, which is the potential's less what the bare slabs gain in DFT. Band edges are those of the unstrained bulk crystals in HSE06, plus any spin–orbit shift from r²SCAN in VASP, lined up by the atoms' potentials in each slab's middle, and followed to the interface along any field there.", "check_against_measurements": {"summary": "The valence offsets were compared with published measurements on 103 pairs, whatever face was measured, and the conduction offsets on 40, many of them derived from measured gaps. They were 0.91 and 0.93 eV off (root mean square). Half of the valence offsets were within 0.38 eV, but 19 missed by over 1 eV, and the worst by 3.9 eV. Sorted afterwards, those with a face that is said to be made neutral by a partly filled plane, or with a warning of a field, did no better than predicting no change, and those with a gap of over 6 eV were about 1.2 eV off. The work and the dipole are unchecked. About a fifth of the library was added after this comparison: most of its magnets, ordered alloys and semimetals, every crystal of over 24 atoms, and those with Pr, Nd or a noble gas.", "properties": {"valence offset": {"bar": "missed, with a mean error in a change of 0.92 eV, against a bar of 0.35 and 1.76 for predicting no change", "least_change_taken_as_resolved": "0.95 eV"}, "conduction offset": {"bar": "missed, with a mean error in a change of 0.70 eV, against a bar of 0.35 and 1.42 for predicting no change", "least_change_taken_as_resolved": "0.95 eV"}}}, "known_limit": "Our DFT code often warns that a k-mesh, which is shifted off Γ, lacks the crystal's symmetry. For 107 bulk crystals with that warning, the HSE06 gaps were within 0.1 eV of VASP's. Its effect on the slabs is untested.", "warnings": ["Nothing tests how far the two crystals would react in time, or whether this interface could be grown. Other faces, endings or oxygen contents can give very different values."], "substrate": {"formula": "Ba3In2O6", "space_group": "I4/mmm", "lattice_lengths_A": [4.193, 4.193, 21.545], "face": "(001)", "cells_in_the_ending": 1, "outer_planes_before_relaxing": "O, Ba at 0.3 Å, In at 2.1 Å, O₂ at 2.5 Å", "on_the_relaxed_bare_face": "each element's outermost atom lies at a depth of 0.0 Å for O, 0.3 Å for Ba and 2.0 Å for In", "hse06_gap_eV": 2.12, "r2scan_rvv10_gap_without_spin_orbit_coupling_eV": 1.33, "spin_orbit_coupling_included": true, "bare_ionisation_energy_eV": 5.01, "bare_electron_affinity_eV": 2.89}, "film": {"formula": "InGaO3", "space_group": "P6_3/mmc", "lattice_lengths_A": [3.322, 3.322, 12.027], "face": "(11-20)", "cells_in_the_ending": 1, "outer_planes_before_relaxing": "In₂Ga₂O₆, In₂Ga₂O₆ at 1.7 Å", "on_the_relaxed_bare_face": "each element's outermost atom lies at a depth of 0.0 Å for O, 0.2 Å for In and 0.3 Å for Ga", "note": "The lattice lengths are the unstrained crystal's, and the bare levels the strained film's.", "hse06_gap_eV": 3.3, "r2scan_rvv10_gap_without_spin_orbit_coupling_eV": 2.19, "spin_orbit_coupling_included": true, "bare_ionisation_energy_eV": 7.22, "bare_electron_affinity_eV": 3.92}, "fit": "1 cell of InGaO₃(11-20) on 4 of Ba₃In₂O₆(001), with [1-100] along [1-10], in 70.3 Å² and 242 atoms; the film is strained by +3.1% and −1.4% in the plane and −0.6% along its normal", "values": {"valence_offset_eV": 0.16, "conduction_offset_eV": 1.34, "work_of_separation_J_per_m2": 2.02, "shortest_distance_across_A": 2.02, "interface_dipole_eV": 2.37, "alignment": "staggered (type II), with the lower conduction edge in Ba₃In₂O₆ and the higher valence edge in InGaO₃"}, "standard_errors": {}, "definitions": {"valence_offset_eV": "The film's valence edge less the substrate's.", "conduction_offset_eV": "The film's conduction edge less the substrate's.", "work_of_separation_J_per_m2": "The energy to part the interface into two relaxed slabs, with the film still strained.", "shortest_distance_across_A": "The shortest distance between an atom of the substrate and one of the film.", "interface_dipole_eV": "How far joining raises the film's levels against the substrate's, from where a common vacuum level puts them."}, "search": ["the learned potential PET-MAD, with D3's dispersion, relaxed 32 placings, and has a work of separation of 2.02 J/m² for this one", "Ba₃In₂O₆ ends, before relaxing and in one cell of its face, in O, Ba at 0.3 Å, In at 2.1 Å, O₂ at 2.5 Å", "InGaO₃ ends, before relaxing and in one cell of its face, in In₂Ga₂O₆, In₂Ga₂O₆ at 1.7 Å"], "other_endings": [], "bonding": "shortest distance across 2.02 Å (Ga–O, the film's atom first); contacts within 1.17 times their covalent radii and 0.7 Å of both atoms' shortest: Ga–O 2.8 per nm² at 2.02 Å, In–O 2.8 per nm² at 2.11 Å, O–Ba 8.5 per nm² at 2.51–2.64 Å", "structure": {"cell_A": [[4.193, 4.193, 0.0], [-8.385, 8.385, 0.0], [0.0, 0.0, 64.0]], "symbols": "O Ba In O O Ba O O In Ba O O Ba In O O Ba O O In Ba O O Ba In O O Ba O O In Ba O O Ba In O O Ba O O In Ba O O Ba In O O Ba O O In Ba O O Ba In O O Ba O O In Ba O O Ba In O O Ba O O In Ba O O Ba In O O Ba O O In Ba O O Ba In O O Ba O O In Ba O O Ba In O O Ba O O In Ba O O Ba In O O Ba O O In Ba O O Ba In O O Ba O O In Ba O In In Ga Ga O O O O O O In In Ga Ga O O O O O O In In Ga Ga O O O O O O In In Ga Ga O O O O O O In In Ga Ga O O O O O O In In Ga Ga O O O O O O In In Ga Ga O O O O O O In In Ga Ga O O O O O O In In Ga Ga O O O O O O In In Ga Ga O O O O O O In In Ga Ga O O O O O O", "substrate_atoms": 132, "positions_from_the_learned_potential_A": [[-2.1, 6.29, 7.71], [0.0, 8.38, 8.03], [-2.1, 6.29, 9.77], [-2.1, 4.19, 10.17], [-4.19, 6.29, 10.17], [-0.0, 8.38, 11.98], [-2.1, 4.19, 13.79], [-4.19, 6.29, 13.79], [-2.1, 6.29, 14.19], [-4.19, 4.19, 15.93], [-2.1, 6.29, 16.27], [-4.19, 4.19, 18.48], [-2.1, 6.29, 18.81], [-0.0, 8.39, 20.56], [-4.19, 6.29, 20.95], [-2.1, 4.19, 20.95], [-2.1, 6.29, 22.76], [-4.19, 6.29, 24.56], [-2.1, 4.19, 24.56], [-4.19, 4.19, 24.96], [-2.1, 6.29, 26.7], [-0.0, 8.39, 27.04], [-2.1, 6.29, 29.25], [-4.19, 4.19, 29.59], [-2.1, 6.29, 31.33], [-2.1, 4.19, 31.73], [-4.19, 6.29, 31.73], [-0.01, 8.37, 33.55], [-2.16, 4.12, 35.43], [-4.17, 6.34, 35.22], [-2.12, 6.28, 35.7], [-0.0, 8.3, 37.63], [-2.15, 6.24, 37.77], [-6.29, 6.29, 7.71], [-4.19, 8.38, 8.03], [-6.29, 6.29, 9.77], [-2.1, 8.39, 10.17], [-4.19, 10.48, 10.17], [-4.19, 8.38, 11.98], [-2.1, 8.39, 13.79], [-4.19, 10.48, 13.79], [-6.29, 6.29, 14.19], [-4.19, 8.39, 15.93], [-2.1, 10.48, 16.27], [-4.19, 8.39, 18.48], [-2.1, 10.48, 18.81], [-4.19, 8.39, 20.56], [-4.19, 10.48, 20.95], [-2.1, 8.39, 20.95], [-2.1, 10.48, 22.76], [-4.19, 10.48, 24.56], [-2.1, 8.39, 24.56], [-4.19, 8.39, 24.96], [-2.1, 10.48, 26.7], [-4.19, 8.39, 27.04], [-6.29, 6.29, 29.25], [-4.19, 8.39, 29.59], [-2.1, 10.48, 31.33], [-2.1, 8.39, 31.73], [-4.19, 10.48, 31.73], [-4.17, 8.42, 33.51], [-2.07, 8.43, 35.44], [-4.12, 10.54, 35.43], [-6.21, 6.35, 35.79], [-4.12, 8.52, 37.37], [-6.1, 6.39, 37.9], [2.09, 2.1, 7.71], [-4.19, 12.58, 8.03], [2.1, 2.1, 9.77], [-6.29, 8.39, 10.17], [-0.0, 2.1, 10.17], [-4.19, 12.58, 11.98], [-6.29, 8.39, 13.79], [0.0, 2.1, 13.79], [2.1, 2.1, 14.19], [0.0, 0.0, 15.93], [2.1, 2.1, 16.27], [-8.39, 8.39, 18.48], [2.1, 2.1, 18.81], [4.19, 4.19, 20.56], [0.0, 2.1, 20.95], [-6.29, 8.39, 20.95], [2.1, 2.1, 22.76], [0.0, 2.1, 24.56], [-6.29, 8.39, 24.56], [-8.39, 8.39, 24.96], [2.1, 2.1, 26.7], [4.19, 4.19, 27.04], [2.1, 2.1, 29.25], [0.0, 0.0, 29.59], [2.1, 2.1, 31.33], [-6.29, 8.39, 31.73], [0.0, 2.1, 31.73], [-8.37, 8.39, 33.55], [-6.21, 8.43, 35.31], [-0.04, 2.07, 35.44], [2.11, 2.12, 35.7], [-8.31, 8.39, 37.64], [2.14, 2.15, 37.77], [-2.1, 2.1, 7.71], [0.0, 4.19, 8.03], [-2.1, 2.1, 9.77], [2.1, 4.19, 10.17], [-0.0, 6.29, 10.17], [-0.0, 4.19, 11.98], [2.1, 4.19, 13.79], [0.0, 6.29, 13.79], [-2.1, 2.1, 14.19], [0.0, 4.19, 15.93], [2.1, 6.29, 16.27], [0.0, 4.19, 18.48], [2.1, 6.29, 18.81], [-0.0, 4.19, 20.56], [0.0, 6.29, 20.95], [2.1, 4.19, 20.95], [2.1, 6.29, 22.76], [0.0, 6.29, 24.56], [2.1, 4.19, 24.56], [0.0, 4.19, 24.96], [2.1, 6.29, 26.7], [-0.0, 4.19, 27.04], [-2.1, 2.1, 29.25], [0.0, 4.19, 29.59], [2.1, 6.29, 31.33], [2.1, 4.19, 31.73], [0.0, 6.29, 31.73], [-0.03, 4.17, 33.5], [2.04, 4.16, 35.22], [-0.05, 6.21, 35.31], [2.04, 6.2, 35.78], [-0.14, 4.12, 37.37], [1.99, 6.09, 37.9], [-5.93, 10.15, 56.07], [-1.77, 5.93, 56.07], [-5.22, 7.11, 56.0], [1.27, 5.22, 56.0], [-4.2, 8.66, 56.16], [-0.28, 4.19, 56.16], [-6.77, 8.2, 56.29], [2.61, 3.9, 56.24], [0.18, 6.77, 56.29], [-3.9, 5.77, 56.24], [-8.34, 8.34, 54.69], [0.04, 8.34, 54.69], [-3.3, 9.05, 54.56], [-0.67, 3.3, 54.56], [-6.06, 6.14, 54.57], [2.24, 6.06, 54.57], [-4.64, 10.48, 54.39], [0.79, 1.98, 54.65], [-2.09, 4.64, 54.39], [-1.99, 7.6, 54.65], [-6.22, 10.44, 52.9], [-2.05, 6.22, 52.91], [-5.48, 6.92, 52.89], [1.47, 5.48, 52.89], [-4.04, 8.24, 52.95], [0.14, 4.04, 52.95], [-6.84, 8.3, 52.96], [2.86, 4.13, 52.9], [0.08, 6.83, 52.96], [-4.14, 5.52, 52.9], [-4.1, 12.48, 51.28], [0.1, 8.29, 51.28], [-3.41, 8.97, 51.28], [-0.59, 3.41, 51.28], [-2.03, 10.36, 51.28], [-1.97, 2.03, 51.28], [-4.76, 10.38, 51.28], [0.76, 2.01, 51.28], [-1.98, 4.77, 51.28], [-2.02, 7.61, 51.28], [-6.19, 10.38, 49.63], [-2.0, 6.19, 49.63], [-5.51, 6.88, 49.63], [1.5, 5.5, 49.63], [-4.12, 8.26, 49.63], [0.12, 4.12, 49.63], [-6.86, 8.28, 49.63], [2.86, 4.1, 49.63], [0.12, 6.87, 49.63], [-4.12, 5.51, 49.63], [-4.1, 12.48, 47.98], [0.1, 8.29, 47.98], [-3.41, 8.97, 47.98], [-0.59, 3.41, 47.98], [-2.03, 10.36, 47.98], [-1.97, 2.03, 47.98], [-4.76, 10.38, 47.98], [0.76, 2.01, 47.98], [-1.98, 4.77, 47.98], [-2.02, 7.61, 47.98], [-6.19, 10.38, 46.33], [-2.0, 6.19, 46.33], [-5.51, 6.88, 46.33], [1.5, 5.5, 46.33], [-4.12, 8.26, 46.33], [0.12, 4.12, 46.33], [-6.86, 8.28, 46.33], [2.86, 4.1, 46.33], [0.12, 6.87, 46.33], [-4.12, 5.51, 46.33], [-4.1, 12.48, 44.68], [0.1, 8.29, 44.68], [-3.41, 8.97, 44.68], [-0.59, 3.41, 44.68], [-2.03, 10.36, 44.68], [-1.97, 2.03, 44.68], [-4.76, 10.38, 44.68], [0.76, 2.01, 44.68], [-1.98, 4.77, 44.68], [-2.02, 7.61, 44.68], [-6.17, 10.36, 43.05], [-1.98, 6.17, 43.04], [-5.5, 6.86, 43.03], [1.52, 5.49, 43.03], [-4.16, 8.29, 43.05], [0.1, 4.16, 43.05], [-6.85, 8.26, 43.07], [2.86, 4.1, 43.0], [0.13, 6.85, 43.07], [-4.11, 5.52, 43.01], [-8.19, 8.22, 41.36], [0.16, 8.19, 41.36], [-3.44, 8.98, 41.4], [-0.6, 3.43, 41.4], [-2.15, 10.43, 41.39], [-2.05, 2.14, 41.39], [-4.82, 10.36, 41.32], [0.69, 1.97, 41.52], [-1.97, 4.81, 41.31], [-1.97, 7.7, 41.52], [1.99, 2.25, 39.86], [-2.25, 6.39, 39.86], [-5.53, 6.88, 39.77], [1.5, 5.53, 39.77], [-3.94, 8.05, 39.83], [0.34, 3.94, 39.83], [-6.73, 8.41, 39.75], [2.93, 4.22, 39.79], [-0.03, 6.73, 39.75], [-4.22, 5.45, 39.79]], "relaxed_positions_A": [[-2.1, 6.29, 7.71], [0.0, 8.38, 8.03], [-2.1, 6.29, 9.77], [-2.1, 4.19, 10.17], [-4.19, 6.29, 10.17], [-0.0, 8.38, 11.98], [-2.1, 4.19, 13.79], [-4.19, 6.29, 13.79], [-2.1, 6.29, 14.19], [-4.19, 4.19, 15.93], [-2.1, 6.29, 16.27], [-4.19, 4.19, 18.48], [-2.1, 6.29, 18.81], [0.0, 8.39, 20.56], [-4.19, 6.29, 20.95], [-2.1, 4.19, 20.95], [-2.1, 6.29, 22.76], [-4.19, 6.29, 24.56], [-2.1, 4.19, 24.56], [-4.19, 4.19, 24.96], [-2.1, 6.29, 26.7], [0.0, 8.39, 27.04], [-2.1, 6.29, 29.25], [-4.19, 4.19, 29.59], [-2.1, 6.29, 31.33], [-2.1, 4.19, 31.73], [-4.19, 6.29, 31.73], [-0.01, 8.37, 33.55], [-2.17, 4.12, 35.42], [-4.17, 6.34, 35.21], [-2.13, 6.28, 35.7], [-0.02, 8.3, 37.63], [-2.15, 6.23, 37.76], [-6.29, 6.29, 7.71], [-4.19, 8.38, 8.03], [-6.29, 6.29, 9.77], [-2.1, 8.39, 10.17], [-4.19, 10.48, 10.17], [-4.19, 8.38, 11.98], [-2.1, 8.39, 13.79], [-4.19, 10.48, 13.79], [-6.29, 6.29, 14.19], [-4.19, 8.39, 15.93], [-2.1, 10.48, 16.27], [-4.19, 8.39, 18.48], [-2.1, 10.48, 18.81], [-4.19, 8.39, 20.56], [-4.19, 10.48, 20.95], [-2.1, 8.39, 20.95], [-2.1, 10.48, 22.76], [-4.19, 10.48, 24.56], [-2.1, 8.39, 24.56], [-4.19, 8.39, 24.96], [-2.1, 10.48, 26.7], [-4.19, 8.39, 27.04], [-6.29, 6.29, 29.25], [-4.19, 8.39, 29.59], [-2.1, 10.48, 31.33], [-2.1, 8.39, 31.73], [-4.19, 10.48, 31.73], [-4.17, 8.42, 33.5], [-2.07, 8.43, 35.44], [-4.12, 10.55, 35.42], [-6.21, 6.35, 35.78], [-4.13, 8.54, 37.38], [-6.09, 6.38, 37.89], [2.09, 2.1, 7.71], [-4.19, 12.58, 8.03], [2.1, 2.1, 9.77], [-6.29, 8.39, 10.17], [-0.0, 2.1, 10.17], [-4.19, 12.58, 11.98], [-6.29, 8.39, 13.79], [0.0, 2.1, 13.79], [2.1, 2.1, 14.19], [0.0, 0.0, 15.93], [2.1, 2.1, 16.27], [-8.39, 8.39, 18.48], [2.1, 2.1, 18.81], [4.19, 4.19, 20.56], [0.0, 2.1, 20.95], [-6.29, 8.39, 20.95], [2.1, 2.1, 22.76], [0.0, 2.1, 24.56], [-6.29, 8.39, 24.56], [-8.39, 8.39, 24.96], [2.1, 2.1, 26.7], [4.19, 4.19, 27.04], [2.1, 2.1, 29.25], [0.0, 0.0, 29.59], [2.1, 2.1, 31.33], [-6.29, 8.39, 31.73], [0.0, 2.1, 31.73], [-8.37, 8.39, 33.55], [-6.21, 8.44, 35.3], [-0.04, 2.07, 35.44], [2.1, 2.13, 35.7], [-8.3, 8.4, 37.63], [2.15, 2.15, 37.76], [-2.1, 2.1, 7.71], [0.0, 4.19, 8.03], [-2.1, 2.1, 9.77], [2.1, 4.19, 10.17], [-0.0, 6.29, 10.17], [-0.0, 4.19, 11.98], [2.1, 4.19, 13.79], [0.0, 6.29, 13.79], [-2.1, 2.1, 14.19], [0.0, 4.19, 15.93], [2.1, 6.29, 16.27], [0.0, 4.19, 18.48], [2.1, 6.29, 18.81], [0.0, 4.19, 20.56], [0.0, 6.29, 20.95], [2.1, 4.19, 20.95], [2.1, 6.29, 22.76], [0.0, 6.29, 24.56], [2.1, 4.19, 24.56], [0.0, 4.19, 24.96], [2.1, 6.29, 26.7], [0.0, 4.19, 27.04], [-2.1, 2.1, 29.25], [0.0, 4.19, 29.59], [2.1, 6.29, 31.33], [2.1, 4.19, 31.73], [0.0, 6.29, 31.73], [-0.04, 4.17, 33.5], [2.04, 4.17, 35.21], [-0.06, 6.21, 35.3], [2.03, 6.2, 35.78], [-0.15, 4.13, 37.38], [2.0, 6.09, 37.89], [-5.92, 10.14, 56.07], [-1.76, 5.92, 56.07], [-5.22, 7.1, 56.0], [1.28, 5.22, 56.0], [-4.19, 8.66, 56.16], [-0.27, 4.19, 56.16], [-6.77, 8.2, 56.29], [2.61, 3.89, 56.24], [0.18, 6.76, 56.29], [-3.9, 5.77, 56.24], [-8.34, 8.34, 54.69], [0.04, 8.33, 54.69], [-3.3, 9.05, 54.56], [-0.66, 3.29, 54.56], [-6.05, 6.14, 54.57], [2.24, 6.05, 54.57], [-4.64, 10.47, 54.39], [0.79, 1.98, 54.65], [-2.09, 4.63, 54.39], [-1.98, 7.59, 54.65], [-6.22, 10.43, 52.9], [-2.05, 6.21, 52.9], [-5.48, 6.91, 52.89], [1.47, 5.48, 52.89], [-4.04, 8.24, 52.94], [0.15, 4.03, 52.95], [-6.83, 8.29, 52.96], [2.86, 4.13, 52.9], [0.09, 6.83, 52.96], [-4.13, 5.52, 52.9], [-4.09, 12.48, 51.28], [0.1, 8.28, 51.28], [-3.41, 8.97, 51.28], [-0.59, 3.4, 51.28], [-2.02, 10.35, 51.28], [-1.97, 2.02, 51.28], [-4.76, 10.37, 51.28], [0.77, 2.0, 51.28], [-1.97, 4.77, 51.28], [-2.02, 7.6, 51.28], [-6.19, 10.38, 49.63], [-2.0, 6.19, 49.63], [-5.5, 6.87, 49.63], [1.51, 5.5, 49.63], [-4.12, 8.26, 49.63], [0.13, 4.12, 49.63], [-6.85, 8.27, 49.63], [2.86, 4.1, 49.63], [0.12, 6.87, 49.63], [-4.11, 5.51, 49.63], [-4.09, 12.48, 47.98], [0.1, 8.28, 47.98], [-3.41, 8.97, 47.98], [-0.59, 3.4, 47.98], [-2.02, 10.35, 47.98], [-1.97, 2.02, 47.98], [-4.76, 10.37, 47.98], [0.77, 2.0, 47.98], [-1.97, 4.77, 47.98], [-2.02, 7.6, 47.98], [-6.19, 10.38, 46.33], [-2.0, 6.19, 46.33], [-5.5, 6.87, 46.33], [1.51, 5.5, 46.33], [-4.12, 8.26, 46.33], [0.13, 4.12, 46.33], [-6.85, 8.27, 46.33], [2.86, 4.1, 46.33], [0.12, 6.87, 46.33], [-4.11, 5.51, 46.33], [-4.09, 12.48, 44.68], [0.1, 8.28, 44.68], [-3.41, 8.97, 44.68], [-0.59, 3.4, 44.68], [-2.02, 10.35, 44.68], [-1.97, 2.02, 44.68], [-4.76, 10.37, 44.68], [0.77, 2.0, 44.68], [-1.97, 4.77, 44.68], [-2.02, 7.6, 44.68], [-6.17, 10.36, 43.05], [-1.97, 6.17, 43.05], [-5.49, 6.86, 43.03], [1.53, 5.49, 43.03], [-4.15, 8.28, 43.04], [0.1, 4.15, 43.04], [-6.84, 8.25, 43.07], [2.87, 4.1, 42.99], [0.13, 6.83, 43.07], [-4.1, 5.51, 42.99], [-8.17, 8.21, 41.36], [0.18, 8.17, 41.36], [-3.43, 8.98, 41.4], [-0.59, 3.42, 41.4], [-2.15, 10.44, 41.39], [-2.06, 2.15, 41.39], [-4.81, 10.34, 41.31], [0.69, 1.96, 41.52], [-1.96, 4.81, 41.31], [-1.96, 7.7, 41.51], [2.0, 2.24, 39.86], [-2.24, 6.39, 39.86], [-5.52, 6.88, 39.76], [1.51, 5.52, 39.76], [-3.93, 8.04, 39.83], [0.34, 3.93, 39.83], [-6.71, 8.41, 39.73], [2.94, 4.22, 39.79], [-0.02, 6.71, 39.73], [-4.22, 5.45, 39.79]], "largest_force_eV_per_A": 0.065}, "run_times": ["structure search with the learned potential PET-MAD and D3 (242 atoms): 550 s on 16 vCPUs (Intel Xeon).", "r²SCAN+rVV10 potentials and edges of a bulk crystal in our DFT code, 2 runs (10 to 11 atoms): 6 to 12 s each on 16 vCPUs (AMD EPYC).", "HSE06 band edges of a bulk crystal in our DFT code, 2 runs (10 to 11 atoms): 8 s each on 16 vCPUs (AMD EPYC).", "r²SCAN+rVV10 relaxation of a slab in our DFT code, 3 runs (110 to 242 atoms): 131 to 1,860 s each on 16 vCPUs (Intel Xeon).", "r²SCAN+rVV10 single point of a slab in our DFT code, 3 runs (110 to 242 atoms): 69 to 811 s each on 16 vCPUs (Intel Xeon)."]}